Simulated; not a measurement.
{"series": "The 180° wall on (010), with the tetragonal pattern kept and the polar layers in register, moving so that each oxygen stays within its own tetrahedron of cations, with Si in place of a cation, neutral, at (0, 0, 0) of the non-polar parent's cell, in a supercell of 216 sites", "what_changes": "the crystal", "about": "These values are gathered from the members' own records, and the series may have further members that aren't given here. A pair of members is compared in the methods that have both. The methods disagree on it if two put it in opposite orders, each by more than any stated margin, and it's otherwise too close to tell if one is within that margin. Signs are counted likewise. A percentage is null where the mean size is within the margin. Agreement between methods doesn't show that they're right.", "quantities": [{"quantity": "the defect's binding energy to the wall, in eV", "methods_and_checks": ["Plane-wave PAW DFT at 0 K in the DFT code. The structures are r²SCAN+rVV10's, and the other methods are single points on those, scaled to their own lattices. No measured binding energy was found. In cells of 1.5 to 2.25 times the area, those of 54 cases in wurtzites changed on average by 7% of their mean size (one more took another form), three in PbTiO₃ by 27% and nine in HfO₂ by 23%."], "members": [{"member": "HfO₂", "note": "From 2 of its places all or part of the flat wall leant or moved, as it relaxed or in the search for lower forms. At its lowest place the wall is partway through a step. Holding it there costs more for a larger area, so the binding depends on the defects' spacing.", "r²SCAN+rVV10": 0.941, "r²SCAN": 0.898, "PBEsol": 0.774, "LDA": 0.857, "HSE06": 0.875}, {"member": "Hf₀.₅Zr₀.₅O₂ (ordered, in planes that alternate along c)", "note": "Deep in A the defect shifted 1 of the rows beside it by over a third of a reversal. Deep in B the defect shifted 1 of the rows beside it by over a third of a reversal. The defect's own distortion blurs where the wall lies, so the wall's places are only numbered, as the bands join them. A wall can slide as it relaxes, and several starts can end as one, so the numbered places needn't be those where it was put, nor evenly spaced.", "r²SCAN+rVV10": 0.987, "r²SCAN": 0.888, "PBEsol": 0.927, "LDA": 1.051, "HSE06": 0.847}], "agreement": {"margin": 0.02, "all methods": {"on_each_member's_sign": {"agree": 2, "disagree": 0}, "on_each_pair's_order": {"agree": 0, "disagree": 1}}, "r²SCAN against r²SCAN+rVV10": {"on_each_member's_sign": {"agree": 2, "disagree": 0}, "on_each_pair's_order": {"agree": 0, "disagree": 0, "too_close_to_tell": 1}, "mean_difference": -0.071, "mean_absolute_difference_as_percent_of_the_mean_size": 7.4, "mean_absolute_difference_in_changes_between_members_as_percent_of_their_mean_size": 121.7}, "PBEsol against r²SCAN+rVV10": {"on_each_member's_sign": {"agree": 2, "disagree": 0}, "on_each_pair's_order": {"agree": 1, "disagree": 0}, "mean_difference": -0.113, "mean_absolute_difference_as_percent_of_the_mean_size": 11.8, "mean_absolute_difference_in_changes_between_members_as_percent_of_their_mean_size": 232.6}, "LDA against r²SCAN+rVV10": {"on_each_member's_sign": {"agree": 2, "disagree": 0}, "on_each_pair's_order": {"agree": 1, "disagree": 0}, "mean_difference": -0.01, "mean_absolute_difference_as_percent_of_the_mean_size": 7.7, "mean_absolute_difference_in_changes_between_members_as_percent_of_their_mean_size": 321.7}, "HSE06 against r²SCAN+rVV10": {"on_each_member's_sign": {"agree": 2, "disagree": 0}, "on_each_pair's_order": {"agree": 0, "disagree": 1}, "mean_difference": -0.103, "mean_absolute_difference_as_percent_of_the_mean_size": 10.7, "mean_absolute_difference_in_changes_between_members_as_percent_of_their_mean_size": 160.9}}}, {"quantity": "the highest climb to pass the defect, in the harder direction, less the clean wall's barrier, in eV", "methods_and_checks": ["Plane-wave PAW DFT at 0 K in the DFT code. The structures are r²SCAN+rVV10's, and the other methods are single points on those, scaled to their own lattices. These barriers are for a periodic cell, and none has been checked against a measurement. In AlN eight defects' effects on one changed by 100% of their mean size, on average, in a cell of twice the area."], "members": [{"member": "HfO₂", "note": "From 2 of its places all or part of the flat wall leant or moved, as it relaxed or in the search for lower forms. At its lowest place the wall is partway through a step. Holding it there costs more for a larger area, so the binding depends on the defects' spacing. The LDA's value may leave out a well halfway through the step.", "r²SCAN+rVV10": 0.942, "r²SCAN": 0.898, "PBEsol": 0.775, "LDA": 0.859, "HSE06": 0.875}, {"member": "Hf₀.₅Zr₀.₅O₂ (ordered, in planes that alternate along c)", "note": "Deep in A the defect shifted 1 of the rows beside it by over a third of a reversal. Deep in B the defect shifted 1 of the rows beside it by over a third of a reversal. The defect's own distortion blurs where the wall lies, so the wall's places are only numbered, as the bands join them. A wall can slide as it relaxes, and several starts can end as one, so the numbered places needn't be those where it was put, nor evenly spaced. The LDA's value may leave out a well halfway through the step.", "r²SCAN+rVV10": 0.987, "r²SCAN": 0.889, "PBEsol": 0.927, "LDA": 1.052, "HSE06": 0.848}], "agreement": {"margin": 0.02, "all methods": {"on_each_member's_sign": {"agree": 2, "disagree": 0}, "on_each_pair's_order": {"agree": 0, "disagree": 1}}, "r²SCAN against r²SCAN+rVV10": {"on_each_member's_sign": {"agree": 2, "disagree": 0}, "on_each_pair's_order": {"agree": 0, "disagree": 0, "too_close_to_tell": 1}, "mean_difference": -0.071, "mean_absolute_difference_as_percent_of_the_mean_size": 7.4, "mean_absolute_difference_in_changes_between_members_as_percent_of_their_mean_size": 120.0}, "PBEsol against r²SCAN+rVV10": {"on_each_member's_sign": {"agree": 2, "disagree": 0}, "on_each_pair's_order": {"agree": 1, "disagree": 0}, "mean_difference": -0.113, "mean_absolute_difference_as_percent_of_the_mean_size": 11.8, "mean_absolute_difference_in_changes_between_members_as_percent_of_their_mean_size": 237.8}, "LDA against r²SCAN+rVV10": {"on_each_member's_sign": {"agree": 2, "disagree": 0}, "on_each_pair's_order": {"agree": 1, "disagree": 0}, "mean_difference": -0.009, "mean_absolute_difference_as_percent_of_the_mean_size": 7.7, "mean_absolute_difference_in_changes_between_members_as_percent_of_their_mean_size": 328.9}, "HSE06 against r²SCAN+rVV10": {"on_each_member's_sign": {"agree": 2, "disagree": 0}, "on_each_pair's_order": {"agree": 0, "disagree": 1}, "mean_difference": -0.103, "mean_absolute_difference_as_percent_of_the_mean_size": 10.7, "mean_absolute_difference_in_changes_between_members_as_percent_of_their_mean_size": 160.0}}}]}